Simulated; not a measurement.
{"material": "P-4m2 CdZnTe₂(100) [zincblende (110)] on Pnma YF₃(010)", "family": "junctions of semiconductors and insulators", "design": {"substrate": "YF3", "film": "CdZnTe2", "fit": 1}, "method": "One abrupt interface between two stoichiometric slabs in vacuum, at 0 K, with the film strained to the substrate. Indices are on the axes of each space group's standard setting. Each crystal was relaxed beforehand in r²SCAN+rVV10 in VASP. The learned potential PET-MAD ranked its faces and endings, and with D3 chose the arrangement, and but for magnetic metals and some other magnets set the film's thinning and inner displacements and each slab's far face, which DFT holds as they are. r²SCAN+rVV10 in our DFT code (PAW, 480 eV, dipole correction) relaxed up to 6 Å on each side of the interface, and the same atoms of each slab alone, for up to three pairs of endings. The values are those of the pair with the highest work of separation less the cost of its two cuts, which is the potential's less what the bare slabs gain in DFT. Band edges are those of the unstrained bulk crystals in HSE06, plus any spin–orbit shift from r²SCAN in VASP, lined up by the atoms' potentials in each slab's middle, and followed to the interface along any field there.", "check_against_measurements": {"summary": "The valence offsets were compared with published measurements on 103 pairs, whatever face was measured, and the conduction offsets on 40, many of them derived from measured gaps. They were 0.91 and 0.93 eV off (root mean square). Half of the valence offsets were within 0.38 eV, but 19 missed by over 1 eV, and the worst by 3.9 eV. Sorted afterwards, those with a face that is said to be made neutral by a partly filled plane, or with a warning of a field, did no better than predicting no change, and those with a gap of over 6 eV were about 1.2 eV off. The work and the dipole are unchecked. About a fifth of the library was added after this comparison: most of its magnets, ordered alloys and semimetals, every crystal of over 24 atoms, and those with Pr, Nd or a noble gas.", "properties": {"valence offset": {"bar": "missed, with a mean error in a change of 0.92 eV, against a bar of 0.35 and 1.76 for predicting no change", "least_change_taken_as_resolved": "0.95 eV"}, "conduction offset": {"bar": "missed, with a mean error in a change of 0.70 eV, against a bar of 0.35 and 1.42 for predicting no change", "least_change_taken_as_resolved": "0.95 eV"}}}, "warnings": ["Under this face, CdZnTe₂'s ordered cell has planes with unlike shares of Cd and Zn, where a random alloy's are alike. So its bare levels and the values belong to this ordering and ending, and needn't be the alloy's.", "CdZnTe₂ is a small ordered cell, which stands for a crystal whose mixed atoms are usually disordered. Its gap and band edges may differ from a random one's by a few tenths of an eV.", "Nothing tests how far the two crystals would react in time, or whether this interface could be grown. Other faces, endings or oxygen contents can give very different values."], "substrate": {"formula": "YF3", "space_group": "Pnma", "lattice_lengths_A": [6.37, 6.835, 4.34], "face": "(010)", "cells_in_the_ending": 1, "outer_planes_before_relaxing": "F₂, Y₂F₂ at 1.3 Å, F₂ at 2.6 Å", "on_the_relaxed_bare_face": "each element's outermost atom lies at a depth of 0.0 Å for F and 1.3 Å for Y", "hse06_gap_eV": 10.31, "r2scan_rvv10_gap_without_spin_orbit_coupling_eV": 8.72, "spin_orbit_coupling_included": true, "bare_ionisation_energy_eV": 10.79, "bare_electron_affinity_eV": 0.48}, "film": {"formula": "CdZnTe2", "space_group": "P-4m2", "lattice_lengths_A": [4.431, 4.431, 6.381], "face": "(100)", "cells_in_the_ending": 1, "outer_planes_before_relaxing": "CdTe, ZnTe at 2.2 Å", "on_the_relaxed_bare_face": "each element's outermost atom lies at a depth of 0.0 Å for Te, 0.8 Å for Cd and 2.3 Å for Zn", "note": "The lattice lengths are the unstrained crystal's, and the bare levels the strained film's.", "hse06_gap_eV": 1.53, "r2scan_rvv10_gap_without_spin_orbit_coupling_eV": 1.36, "spin_orbit_coupling_included": true, "bare_ionisation_energy_eV": 5.31, "bare_electron_affinity_eV": 3.79}, "fit": "1 cell of CdZnTe₂(100) on 1 of YF₃(010), with [010] along [001], in 27.6 Å² and 68 atoms; the film is strained by −0.2% and −2.1% in the plane and +0.8% along its normal", "values": {"valence_offset_eV": 5.57, "conduction_offset_eV": -3.22, "work_of_separation_J_per_m2": 0.32, "shortest_distance_across_A": 2.59, "interface_dipole_eV": 0.09, "alignment": "straddling (type I), with the lower conduction edge in CdZnTe₂ and the higher valence edge in CdZnTe₂"}, "standard_errors": {"work_of_separation_J_per_m2": 0.02, "valence_offset_eV": 0.05, "conduction_offset_eV": 0.05, "shortest_distance_across_A": 0.02}, "definitions": {"valence_offset_eV": "The film's valence edge less the substrate's.", "conduction_offset_eV": "The film's conduction edge less the substrate's.", "work_of_separation_J_per_m2": "The energy to part the interface into two relaxed slabs, with the film still strained.", "shortest_distance_across_A": "The shortest distance between an atom of the substrate and one of the film.", "interface_dipole_eV": "How far joining raises the film's levels against the substrate's, from where a common vacuum level puts them.", "standard_errors": "Rough allowances for tied endings, a field in a slab, charge in r²SCAN's bands or a semimetal's gap on the k-mesh. They aren't statistical, and leave out the method's own error."}, "search": ["the learned potential PET-MAD, with D3's dispersion, relaxed 32 placings of 2 pairs of endings, and has a work of separation of 0.33 J/m² for this one", "YF₃ ends, before relaxing and in one cell of its face, in F₂, Y₂F₂ at 1.3 Å, F₂ at 2.6 Å", "CdZnTe₂ ends, before relaxing and in one cell of its face, in CdTe, ZnTe at 2.2 Å", "CdZnTe₂'s indices are on its ordered cell's axes, and its (100) is the (110) face of its parent zincblende"], "other_endings": ["in the same DFT with CdZnTe₂ ending in ZnTe, CdTe at 2.2 Å, which ranks 0.04 J/m² behind: valence offset +5.48 eV, conduction offset −3.31 eV, dipole +0.09 eV and work of separation 0.27 J/m², with a bare ionisation energy of 5.41 eV for CdZnTe₂ and Zn–F nearest across (its joined cell's furthest atom, of Zn, moved 0.51 Å)", "another pair of endings ties with the first, in this ranking or in the potential's alone, so its values could have come first"], "bonding": "shortest distance across 2.59 Å (Cd–F, the film's atom first); contacts within 1.17 times their covalent radii and 0.7 Å of both atoms' shortest: Te–Y 3.6 per nm² at 3.51 Å", "structure": {"cell_A": [[4.34, 0.0, 0.0], [0.0, 6.37, 0.0], [0.0, 0.0, 56.0]], "symbols": "F F Y Y F F F F F F Y Y F F F F F F Y Y F F F F F F Y Y F F F F F F Y Y F F F F F F Y Y F F F F Zn Te Cd Te Zn Te Cd Te Zn Te Cd Te Zn Te Cd Te Zn Te Cd Te", "substrate_atoms": 48, "positions_from_the_learned_potential_A": [[2.77, 4.19, 6.93], [3.74, 1.01, 6.93], [4.0, 5.56, 8.19], [2.51, 2.38, 8.2], [0.45, 3.32, 8.15], [1.73, 0.13, 8.15], [3.79, 1.05, 9.51], [2.72, 4.24, 9.51], [0.52, 5.33, 10.35], [1.65, 2.14, 10.35], [0.27, 0.84, 11.64], [1.89, 4.02, 11.64], [3.97, 3.05, 11.65], [2.54, 6.23, 11.65], [1.66, 2.13, 12.93], [0.51, 5.31, 12.93], [2.68, 4.24, 13.79], [3.83, 1.06, 13.79], [4.07, 5.54, 15.07], [2.44, 2.35, 15.07], [0.37, 3.32, 15.07], [1.8, 0.13, 15.07], [3.83, 1.06, 16.34], [2.68, 4.24, 16.34], [0.51, 5.31, 17.21], [1.66, 2.13, 17.21], [0.27, 0.83, 18.48], [1.9, 4.02, 18.48], [3.97, 3.05, 18.48], [2.54, 6.24, 18.48], [1.66, 2.13, 19.76], [0.51, 5.31, 19.76], [2.68, 4.24, 20.62], [3.83, 1.06, 20.62], [4.07, 5.54, 21.9], [2.44, 2.34, 21.89], [0.37, 3.32, 21.92], [1.8, 0.13, 21.91], [3.81, 1.04, 23.22], [2.67, 4.23, 23.18], [0.52, 5.34, 24.08], [1.61, 2.1, 24.03], [0.3, 0.83, 25.4], [1.84, 3.98, 25.28], [3.9, 3.07, 25.35], [2.61, 6.23, 25.42], [1.57, 2.24, 26.58], [0.7, 5.27, 26.71], [3.54, 2.7, 48.25], [1.37, 3.85, 49.07], [1.38, 5.37, 46.71], [3.55, 0.79, 46.51], [3.55, 2.3, 44.35], [1.38, 3.79, 44.35], [1.38, 5.48, 42.12], [3.55, 0.87, 42.12], [3.55, 2.3, 39.89], [1.38, 3.79, 39.89], [1.38, 5.48, 37.65], [3.55, 0.87, 37.65], [3.55, 2.3, 35.42], [1.38, 3.79, 35.42], [1.37, 5.48, 33.18], [3.54, 0.87, 33.2], [3.56, 2.29, 30.95], [1.38, 3.77, 30.97], [1.31, 5.8, 29.12], [3.5, 1.01, 28.7]], "relaxed_positions_A": [[2.77, 4.19, 6.93], [3.74, 1.01, 6.93], [4.0, 5.56, 8.19], [2.51, 2.38, 8.2], [0.45, 3.32, 8.15], [1.73, 0.13, 8.15], [3.79, 1.05, 9.51], [2.72, 4.24, 9.51], [0.52, 5.33, 10.35], [1.65, 2.14, 10.35], [0.27, 0.84, 11.64], [1.89, 4.02, 11.64], [3.97, 3.05, 11.65], [2.54, 6.23, 11.65], [1.66, 2.13, 12.93], [0.51, 5.31, 12.93], [2.68, 4.24, 13.79], [3.83, 1.06, 13.79], [4.07, 5.54, 15.07], [2.44, 2.35, 15.07], [0.37, 3.32, 15.07], [1.8, 0.13, 15.07], [3.83, 1.06, 16.34], [2.68, 4.24, 16.34], [0.51, 5.31, 17.21], [1.66, 2.13, 17.21], [0.27, 0.83, 18.48], [1.9, 4.02, 18.48], [3.97, 3.05, 18.48], [2.54, 6.24, 18.48], [1.66, 2.13, 19.76], [0.51, 5.31, 19.76], [2.68, 4.24, 20.62], [3.83, 1.06, 20.62], [4.06, 5.54, 21.9], [2.45, 2.35, 21.9], [0.37, 3.33, 21.9], [1.79, 0.13, 21.89], [3.8, 1.04, 23.21], [2.67, 4.24, 23.17], [0.53, 5.34, 24.05], [1.61, 2.1, 24.01], [0.31, 0.82, 25.39], [1.84, 3.98, 25.27], [3.89, 3.06, 25.32], [2.62, 6.22, 25.38], [1.57, 2.23, 26.54], [0.69, 5.28, 26.67], [3.52, 2.7, 48.28], [1.35, 3.86, 49.1], [1.36, 5.38, 46.74], [3.53, 0.79, 46.54], [3.53, 2.3, 44.38], [1.36, 3.79, 44.38], [1.36, 5.48, 42.15], [3.53, 0.87, 42.15], [3.53, 2.3, 39.92], [1.36, 3.79, 39.92], [1.36, 5.48, 37.68], [3.53, 0.87, 37.68], [3.53, 2.3, 35.45], [1.36, 3.79, 35.45], [1.35, 5.47, 33.21], [3.52, 0.87, 33.22], [3.53, 2.27, 30.97], [1.36, 3.77, 30.99], [1.3, 5.79, 29.13], [3.49, 1.02, 28.69]], "largest_force_eV_per_A": 0.01}, "run_times": ["structure search with the learned potential PET-MAD and D3 (68 atoms): 190 s on 16 vCPUs (AMD EPYC).", "r²SCAN+rVV10 potentials and edges of a bulk crystal in our DFT code, 2 runs (4 to 16 atoms): 5 s each on 16 vCPUs (AMD EPYC).", "HSE06 band edges of a bulk crystal in our DFT code, 2 runs (4 to 16 atoms): 8 to 9 s each on 16 vCPUs (AMD EPYC, Intel Xeon).", "r²SCAN+rVV10 relaxation of a slab in our DFT code, 5 runs (20 to 68 atoms): 28 to 513 s each on 16 vCPUs (Intel Xeon).", "r²SCAN+rVV10 single point of a slab in our DFT code, 5 runs (20 to 68 atoms): 35 to 148 s each on 16 vCPUs (Intel Xeon)."]}